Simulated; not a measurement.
{"formula": "CmB3O6", "space_group": "C2/c", "property": "effective masses", "method": {"name": "r²SCAN without spin–orbit coupling or phonons, as the bare bands' conductivity masses, averaged over each edge's carriers at 300 K", "program": "The DFT code and BoltzTraP2 26.3.1", "known_error": "We have no test on magnets or on bands as narrow as its electrons', whose masses depend strongly on the functional, and whose real carriers often hop as small polarons."}, "notes": ["A carrier's mass is the harmonic mean over directions.", "The distance to the next band is the least at one k-point, among the states within 0.1 eV of the edge.", "The moments are held in their order, which a real crystal may have lost at 300 K. Another order, even of nearly the same energy, can halve or double a heavy mass.", "Values are capped at 50 mₑ. A heavier mass is only rough, and the interpolation's noise can make it far too light.", "In reality an actinide's 5f bands are much changed by spin–orbit coupling and by correlation, which are left out, so the figures for any edge that is made of them are only a rough guide.", "Coordinates of k are in the reciprocal axes of the conventional cell.", "The remaining notes are on the crystal's structure and ground state.", "Nearly all the compounds of Cm from which the hull is built are copies of like elements' compounds, so a missing competing phase is likelier than usual.", "The gap in r²SCAN is typically 20 to 30% too narrow, by our tests.", "With spin–orbit coupling a gap in r²SCAN is usually too narrow, so it needn't be nearer the real one than the gap without.", "r²SCAN can choose the wrong magnetic order, or give one to a crystal that really has none."], "caution": "Some of these results are doubtful; see the notes after them.", "values": {"electron_mass_mₑ": "over 50", "electron_masses_by_direction_mₑ": {"at 6° from the normal to the ab plane": "over 50", "at 6° from a": "over 50", "along b": "over 50"}, "electron_density_of_states_mass_mₑ": 43, "effective_density_of_conduction_states_at_300_K_per_cm3": 7.1e+21, "conduction_bottom_at": "zone-boundary point k = (1, 0, −0.5)", "distance_to_the_next_conduction_band_of_its_spin_eV": 0.0, "hole_mass_mₑ": 2.9, "hole_masses_by_direction_mₑ": {"at 14° from the normal to the ab plane": 2.2, "at 14° from a": 3.0, "along b": 4.2}, "hole_density_of_states_mass_mₑ": 2.7, "effective_density_of_valence_states_at_300_K_per_cm3": 1.1e+20, "valence_top_at": "zone-boundary point k = (0, 1, 0)", "distance_to_the_next_valence_band_of_its_spin_eV": 0.2}, "structure": {"cell": {"a": 9.788, "b": 8.096, "c": 6.351, "beta": 126.61}, "sites": [["Cm", "4e", 0, 0.2011, 0.25], ["B", "4e", 0, 0.7791, 0.25], ["B", "8f", 0.2256, 0.4335, 0.085], ["O", "8f", 0.1019, 0.3131, 0.9929], ["O", "8f", 0.1054, 0.112, 0.7115], ["O", "8f", 0.2005, 0.411, 0.5027]], "relaxed_in": "r²SCAN", "starting_structure": "a guess, made by putting other elements into another crystal's structure, with its cell estimated from like compounds, by learned potentials and a fit to DFT's volumes"}, "ground_state": {"method": "r²SCAN", "program": "dft", "energy_above_hull_meV_per_atom": 16, "magnetic_order": "antiferromagnetic"}, "notes_on_the_results": {"notes": ["Electrons, whose edge lies at the zone-boundary point k = (1, 0, −0.5): 110 mₑ at 6° from the normal to the ab plane, 190 at 6° from a and 210 along b, with a harmonic mean of 160. Their density-of-states mass, with all bands and valleys, is 43.2 mₑ. At the edge's own wavevector, the next band of its spin lies 0.05 eV higher. Among the states within 0.1 eV of the edge, that vertical distance falls to zero.", "HSE06 puts the conduction bottom at Γ, so the electrons' masses may differ from these.", "The remaining notes are on the crystal's structure and ground state.", "The crystal lies 16 meV per atom above another structure of this formula, one built by analogy with a form of NdB₃O₆, in space group Pnma."]}, "run_times": {"this_property": ["r²SCAN single point with band energies, 4 runs (20 atoms, 6×6×6 k-mesh, spin-polarised): from 85 s (bands at 84 k-points) to 3.7 min (bands at 320 k-points) on 16 vCPUs (Intel Xeon), summing to 10 min.", "BoltzTraP2, band interpolation and Boltzmann transport (20 atoms, 22 bands, 182 irreducible k-points): 8 s on 4 vCPUs (AMD EPYC).", "Together these used 2.8 vCPU-hours."]}}